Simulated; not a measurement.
{"material": "P4₁2₁2 SiO₂(101) on P6₃/mmc MoSe₂(0001)", "family": "junctions of semiconductors and insulators", "design": {"substrate": "MoSe2", "film": "SiO2 P4_12_12", "fit": 1}, "method": "One abrupt interface between two stoichiometric slabs in vacuum, at 0 K, with the film strained to the substrate. Indices are on the axes of each space group's standard setting. Each crystal was relaxed beforehand in r²SCAN+rVV10 in VASP. The learned potential PET-MAD ranked its faces and endings, and with D3 chose the arrangement, and but for magnetic metals and some other magnets set the film's thinning and inner displacements and each slab's far face, which DFT holds as they are. r²SCAN+rVV10 in our DFT code (PAW, 480 eV, dipole correction) relaxed up to 6 Å on each side of the interface, and the same atoms of each slab alone, for up to three pairs of endings. The values are those of the pair with the highest work of separation less the cost of its two cuts, which is the potential's less what the bare slabs gain in DFT. Band edges are those of the unstrained bulk crystals in HSE06, plus any spin–orbit shift from r²SCAN in VASP, lined up by the atoms' potentials in each slab's middle, and followed to the interface along any field there.", "check_against_measurements": {"summary": "The valence offsets were compared with published measurements on 103 pairs, whatever face was measured, and the conduction offsets on 40, many of them derived from measured gaps. They were 0.91 and 0.93 eV off (root mean square). Half of the valence offsets were within 0.38 eV, but 19 missed by over 1 eV, and the worst by 3.9 eV. Sorted afterwards, those with a face that is said to be made neutral by a partly filled plane, or with a warning of a field, did no better than predicting no change, and those with a gap of over 6 eV were about 1.2 eV off. The work and the dipole are unchecked. About a fifth of the library was added after this comparison: most of its magnets, ordered alloys and semimetals, every crystal of over 24 atoms, and those with Pr, Nd or a noble gas.", "properties": {"valence offset": {"bar": "missed, with a mean error in a change of 0.92 eV, against a bar of 0.35 and 1.76 for predicting no change", "least_change_taken_as_resolved": "0.95 eV"}, "conduction offset": {"bar": "missed, with a mean error in a change of 0.70 eV, against a bar of 0.35 and 1.42 for predicting no change", "least_change_taken_as_resolved": "0.95 eV"}}}, "warnings": ["Nothing tests how far the two crystals would react in time, or whether this interface could be grown. Other faces, endings or oxygen contents can give very different values."], "caution": "Some of these results are doubtful; see the notes after them.", "substrate": {"formula": "MoSe2", "space_group": "P6_3/mmc", "lattice_lengths_A": [3.31, 3.31, 13.126], "face": "(0001)", "cells_in_the_ending": 1, "outer_planes_before_relaxing": "Se, Mo at 1.7 Å", "on_the_relaxed_bare_face": "each element's outermost atom lies at a depth of 0.0 Å for Se and 1.7 Å for Mo", "hse06_gap_eV": 1.4, "r2scan_rvv10_gap_without_spin_orbit_coupling_eV": 1.0, "spin_orbit_coupling_included": true, "bare_ionisation_energy_eV": 5.4, "bare_electron_affinity_eV": 4.0}, "film": {"formula": "SiO2", "space_group": "P4_12_12", "lattice_lengths_A": [4.954, 4.954, 6.855], "face": "(101)", "cells_in_the_ending": 1, "outer_planes_before_relaxing": "O, SiO at 1.5 Å, SiO₂ at 2.0 Å, SiO₂ at 2.5 Å", "on_the_relaxed_bare_face": "each element's outermost atom lies at a depth of 0.0 Å for O and 1.1 Å for Si", "note": "The lattice lengths are the unstrained crystal's, and the bare levels the strained film's.", "hse06_gap_eV": 7.56, "r2scan_rvv10_gap_without_spin_orbit_coupling_eV": 6.27, "spin_orbit_coupling_included": false, "bare_ionisation_energy_eV": 11.59, "bare_electron_affinity_eV": 4.04}, "fit": "2 cells of SiO₂(101) on 9 of MoSe₂(0001), with [11-1] along [11-20], in 85.4 Å² and 228 atoms; the film is strained by +1.7% and +0.2% in the plane and +0.2% along its normal", "values": {"valence_offset_eV": -4.24, "conduction_offset_eV": 1.91, "work_of_separation_J_per_m2": 0.34, "shortest_distance_across_A": 2.6, "interface_dipole_eV": 1.95, "alignment": "straddling (type I), with the lower conduction edge in MoSe₂ and the higher valence edge in MoSe₂"}, "standard_errors": {"valence_offset_eV": 0.09, "conduction_offset_eV": 0.09, "interface_dipole_eV": 0.09}, "definitions": {"valence_offset_eV": "The film's valence edge less the substrate's.", "conduction_offset_eV": "The film's conduction edge less the substrate's.", "work_of_separation_J_per_m2": "The energy to part the interface into two relaxed slabs, with the film still strained.", "shortest_distance_across_A": "The shortest distance between an atom of the substrate and one of the film.", "interface_dipole_eV": "How far joining raises the film's levels against the substrate's, from where a common vacuum level puts them.", "standard_errors": "Rough allowances for tied endings, a field in a slab, charge in r²SCAN's bands or a semimetal's gap on the k-mesh. They aren't statistical, and leave out the method's own error."}, "search": ["the learned potential PET-MAD, with D3's dispersion, relaxed 32 placings, and has a work of separation of 0.48 J/m² for this one", "MoSe₂ ends, before relaxing and in one cell of its face, in Se, Mo at 1.7 Å", "SiO₂ ends, before relaxing and in one cell of its face, in O, SiO at 1.5 Å, SiO₂ at 2.0 Å, SiO₂ at 2.5 Å", "SiO₂ is chiral, and the search may have laid it in either hand"], "other_endings": [], "bonding": "shortest distance across 2.60 Å (O–Se, the film's atom first); contacts within 1.17 times their covalent radii and 0.7 Å of both atoms' shortest: none", "structure": {"cell_A": [[9.93, 0.0, 0.0], [-4.965, 8.6, 0.0], [0.0, 0.0, 60.48]], "symbols": "Se Mo Se Se Mo Se Se Mo Se Se Mo Se Se Mo Se Se Mo Se Se Mo Se Se Mo Se Se Mo Se Se Mo Se Se Mo Se Se Mo Se Se Mo Se Se Mo Se Se Mo Se Se Mo Se Se Mo Se Se Mo Se Se Mo Se Se Mo Se Se Mo Se Se Mo Se Se Mo Se Se Mo Se Se Mo Se Se Mo Se Se Mo Se Se Mo Se Se Mo Se Se Mo Se Se Mo Se Se Mo Se Se Mo Se Se Mo Se Se Mo Se Se Mo Se O Si O O Si O O Si O O Si O O Si O O Si O O Si O O Si O O Si O O Si O O Si O O Si O O Si O O Si O O Si O O Si O O Si O O Si O O Si O O Si O O Si O O Si O O Si O O Si O O Si O O Si O O Si O O Si O O Si O O Si O O Si O O Si O O Si O O Si O O Si O O Si O O Si O O Si O O Si O O Si O", "substrate_atoms": 108, "positions_from_the_learned_potential_A": [[1.66, 0.96, 7.6], [0.0, 1.91, 9.25], [1.66, 0.95, 10.9], [0.0, 1.91, 14.18], [1.66, 0.96, 15.84], [0.0, 1.91, 17.5], [1.66, 0.96, 20.75], [0.0, 1.91, 22.41], [1.66, 0.96, 24.07], [-0.01, 1.92, 27.36], [1.64, 0.95, 29.02], [-0.03, 1.9, 30.66], [0.0, 3.82, 7.6], [-1.65, 4.78, 9.25], [0.0, 3.82, 10.9], [-1.66, 4.78, 14.18], [0.0, 3.82, 15.84], [-1.66, 4.78, 17.5], [0.0, 3.82, 20.75], [-1.66, 4.78, 22.41], [0.0, 3.82, 24.07], [-1.68, 4.78, 27.37], [-0.03, 3.82, 29.02], [-1.68, 4.78, 30.67], [-1.65, 6.69, 7.6], [-3.31, 7.64, 9.25], [-1.65, 6.69, 10.9], [-3.31, 7.64, 14.18], [-1.66, 6.69, 15.84], [-3.31, 7.64, 17.5], [-1.66, 6.69, 20.75], [-3.31, 7.64, 22.41], [-1.66, 6.69, 24.07], [-3.34, 7.65, 27.36], [-1.68, 6.69, 29.01], [-3.33, 7.64, 30.67], [4.97, 0.96, 7.6], [3.31, 1.91, 9.25], [4.97, 0.95, 10.9], [3.31, 1.91, 14.18], [4.96, 0.96, 15.84], [3.31, 1.91, 17.5], [4.96, 0.96, 20.75], [3.31, 1.91, 22.41], [4.96, 0.96, 24.07], [3.28, 1.92, 27.36], [4.94, 0.95, 28.99], [3.3, 1.89, 30.66], [3.31, 3.82, 7.6], [1.66, 4.78, 9.25], [3.31, 3.82, 10.9], [1.66, 4.78, 14.18], [3.31, 3.82, 15.84], [1.66, 4.78, 17.5], [3.31, 3.82, 20.75], [1.66, 4.78, 22.41], [3.31, 3.82, 24.07], [1.63, 4.76, 27.35], [3.29, 3.82, 29.02], [1.63, 4.8, 30.64], [1.66, 6.69, 7.6], [0.0, 7.64, 9.25], [1.66, 6.69, 10.9], [0.0, 7.64, 14.18], [1.66, 6.69, 15.84], [0.0, 7.64, 17.5], [1.66, 6.69, 20.75], [0.0, 7.64, 22.41], [1.66, 6.69, 24.07], [-0.05, 7.65, 27.32], [1.61, 6.7, 28.96], [-0.03, 7.65, 30.65], [8.28, 0.96, 7.6], [6.62, 1.91, 9.25], [8.28, 0.95, 10.9], [6.62, 1.91, 14.18], [8.27, 0.96, 15.84], [6.62, 1.91, 17.5], [8.27, 0.96, 20.75], [6.62, 1.91, 22.41], [8.27, 0.96, 24.07], [6.59, 1.93, 27.35], [8.24, 0.96, 28.99], [6.59, 1.91, 30.66], [6.62, 3.82, 7.6], [4.97, 4.78, 9.25], [6.62, 3.82, 10.9], [4.96, 4.78, 14.18], [6.62, 3.82, 15.84], [4.96, 4.78, 17.5], [6.62, 3.82, 20.75], [4.96, 4.78, 22.41], [6.62, 3.82, 24.07], [4.94, 4.78, 27.37], [6.59, 3.83, 29.02], [4.93, 4.78, 30.69], [4.97, 6.69, 7.6], [3.31, 7.64, 9.25], [4.97, 6.69, 10.9], [3.31, 7.64, 14.18], [4.96, 6.69, 15.84], [3.31, 7.64, 17.5], [4.96, 6.69, 20.75], [3.31, 7.64, 22.41], [4.96, 6.69, 24.07], [3.3, 7.65, 27.33], [4.94, 6.69, 29.02], [3.26, 7.65, 30.61], [0.33, 6.89, 52.88], [0.82, 6.21, 51.6], [2.38, 5.55, 51.59], [7.41, 0.6, 51.05], [3.84, 2.24, 50.69], [-3.21, 8.05, 50.78], [2.31, 1.96, 50.77], [1.03, 0.94, 50.55], [0.84, 7.23, 50.26], [4.87, 1.12, 50.42], [6.23, 0.15, 50.11], [3.07, 5.32, 49.01], [6.57, 0.45, 48.57], [0.88, 0.62, 47.47], [2.42, 0.11, 47.44], [2.36, 3.73, 47.06], [6.38, 0.93, 47.06], [-0.75, 6.81, 46.95], [4.85, 0.71, 46.59], [-1.32, 8.24, 46.48], [3.1, 6.17, 46.49], [7.39, 0.1, 46.11], [3.63, 7.63, 46.06], [-1.87, 8.19, 44.97], [4.19, 7.55, 44.55], [-1.53, 7.74, 43.46], [0.0, 7.24, 43.4], [4.91, 2.25, 43.03], [3.97, 8.05, 43.04], [1.81, 5.33, 42.93], [2.44, 7.84, 42.57], [1.23, 6.77, 42.46], [3.17, 0.39, 42.46], [2.5, 2.93, 42.09], [3.7, 1.85, 42.04], [0.69, 6.71, 40.94], [4.26, 1.78, 40.53], [1.02, 6.27, 39.43], [2.56, 5.76, 39.38], [7.47, 0.78, 39.01], [4.04, 2.28, 39.02], [-3.09, 8.16, 38.91], [2.51, 2.06, 38.55], [1.3, 0.99, 38.44], [0.76, 7.52, 38.44], [5.05, 1.46, 38.04], [6.25, 0.38, 38.03], [0.82, 0.93, 36.92], [6.72, 0.32, 36.47], [0.67, 0.43, 35.41], [-2.79, 8.41, 34.97], [1.97, 3.62, 35.27], [6.44, 0.62, 34.93], [-0.85, 6.54, 34.63], [4.8, 0.48, 34.63], [-1.33, 8.03, 34.65], [2.96, 5.95, 34.45], [2.37, 8.39, 33.93], [3.7, 7.36, 34.03], [1.91, 3.0, 32.69], [7.78, 2.59, 52.88], [8.27, 1.91, 51.6], [-0.1, 1.25, 51.59], [-0.04, 4.9, 51.05], [-3.6, 6.54, 50.69], [4.24, 3.75, 50.78], [4.79, 6.26, 50.77], [3.51, 5.24, 50.55], [-1.65, 2.93, 50.26], [-2.58, 5.42, 50.42], [-1.22, 4.45, 50.11], [0.59, 1.03, 49.01], [-0.88, 4.75, 48.57], [3.36, 4.92, 47.47], [4.9, 4.41, 47.44], [4.84, 8.03, 47.06], [-1.07, 5.23, 47.06], [6.7, 2.51, 46.95], [-2.6, 5.01, 46.59], [6.12, 3.94, 46.48], [0.61, 1.87, 46.49], [-0.06, 4.4, 46.11], [1.15, 3.33, 46.06], [5.58, 3.89, 44.97], [1.71, 3.25, 44.55], [5.92, 3.44, 43.46], [7.45, 2.94, 43.4], [-2.53, 6.55, 43.03], [1.48, 3.76, 43.04], [9.25, 1.03, 42.93], [-0.05, 3.54, 42.57], [-1.25, 2.47, 42.46], [5.65, 4.69, 42.46], [4.98, 7.23, 42.09], [6.19, 6.15, 42.04], [8.13, 2.41, 40.94], [-3.18, 6.08, 40.53], [8.47, 1.97, 39.43], [0.08, 1.46, 39.38], [0.02, 5.08, 39.01], [-3.41, 6.58, 39.02], [4.36, 3.86, 38.91], [4.99, 6.36, 38.55], [3.78, 5.29, 38.44], [-1.72, 3.22, 38.44], [-2.41, 5.76, 38.05], [-1.2, 4.69, 38.04], [3.28, 5.18, 36.92], [-0.73, 4.64, 36.48], [3.13, 4.7, 35.4], [4.6, 3.95, 35.01], [4.51, 7.89, 35.38], [-1.09, 4.95, 34.95], [6.67, 2.23, 34.64], [-2.74, 4.81, 34.73], [6.09, 3.68, 34.71], [0.36, 1.67, 34.46], [-0.26, 4.1, 33.92], [1.07, 3.08, 33.97], [4.67, 7.29, 32.83]], "relaxed_positions_A": [[1.66, 0.96, 7.6], [0.0, 1.91, 9.25], [1.66, 0.95, 10.9], [0.0, 1.91, 14.18], [1.66, 0.96, 15.84], [0.0, 1.91, 17.5], [1.66, 0.96, 20.75], [0.0, 1.91, 22.41], [1.66, 0.96, 24.07], [-0.01, 1.89, 27.29], [1.64, 0.93, 28.96], [-0.03, 1.88, 30.6], [0.0, 3.82, 7.6], [-1.65, 4.78, 9.25], [0.0, 3.82, 10.9], [-1.66, 4.78, 14.18], [0.0, 3.82, 15.84], [-1.66, 4.78, 17.5], [0.0, 3.82, 20.75], [-1.66, 4.78, 22.41], [0.0, 3.82, 24.07], [-1.68, 4.75, 27.3], [-0.02, 3.8, 28.95], [-1.68, 4.75, 30.6], [-1.65, 6.69, 7.6], [-3.31, 7.64, 9.25], [-1.65, 6.69, 10.9], [-3.31, 7.64, 14.18], [-1.66, 6.69, 15.84], [-3.31, 7.64, 17.5], [-1.66, 6.69, 20.75], [-3.31, 7.64, 22.41], [-1.66, 6.69, 24.07], [-3.33, 7.63, 27.29], [-1.68, 6.68, 28.95], [-3.31, 7.62, 30.61], [4.97, 0.96, 7.6], [3.31, 1.91, 9.25], [4.97, 0.95, 10.9], [3.31, 1.91, 14.18], [4.96, 0.96, 15.84], [3.31, 1.91, 17.5], [4.96, 0.96, 20.75], [3.31, 1.91, 22.41], [4.96, 0.96, 24.07], [3.29, 1.89, 27.29], [4.95, 0.93, 28.94], [3.31, 1.87, 30.59], [3.31, 3.82, 7.6], [1.66, 4.78, 9.25], [3.31, 3.82, 10.9], [1.66, 4.78, 14.18], [3.31, 3.82, 15.84], [1.66, 4.78, 17.5], [3.31, 3.82, 20.75], [1.66, 4.78, 22.41], [3.31, 3.82, 24.07], [1.64, 4.75, 27.29], [3.29, 3.8, 28.97], [1.63, 4.77, 30.58], [1.66, 6.69, 7.6], [0.0, 7.64, 9.25], [1.66, 6.69, 10.9], [0.0, 7.64, 14.18], [1.66, 6.69, 15.84], [0.0, 7.64, 17.5], [1.66, 6.69, 20.75], [0.0, 7.64, 22.41], [1.66, 6.69, 24.07], [-0.04, 7.62, 27.27], [1.62, 6.68, 28.92], [-0.06, 7.64, 30.61], [8.28, 0.96, 7.6], [6.62, 1.91, 9.25], [8.28, 0.95, 10.9], [6.62, 1.91, 14.18], [8.27, 0.96, 15.84], [6.62, 1.91, 17.5], [8.27, 0.96, 20.75], [6.62, 1.91, 22.41], [8.27, 0.96, 24.07], [6.6, 1.9, 27.28], [8.25, 0.94, 28.93], [6.6, 1.89, 30.6], [6.62, 3.82, 7.6], [4.97, 4.78, 9.25], [6.62, 3.82, 10.9], [4.96, 4.78, 14.18], [6.62, 3.82, 15.84], [4.96, 4.78, 17.5], [6.62, 3.82, 20.75], [4.96, 4.78, 22.41], [6.62, 3.82, 24.07], [4.94, 4.76, 27.3], [6.6, 3.8, 28.95], [4.95, 4.75, 30.63], [4.97, 6.69, 7.6], [3.31, 7.64, 9.25], [4.97, 6.69, 10.9], [3.31, 7.64, 14.18], [4.96, 6.69, 15.84], [3.31, 7.64, 17.5], [4.96, 6.69, 20.75], [3.31, 7.64, 22.41], [4.96, 6.69, 24.07], [3.3, 7.62, 27.28], [4.95, 6.66, 28.96], [3.28, 7.62, 30.54], [0.37, 6.94, 52.51], [0.86, 6.26, 51.23], [2.42, 5.61, 51.21], [7.45, 0.66, 50.68], [3.88, 2.29, 50.32], [-3.17, 8.1, 50.41], [2.35, 2.01, 50.4], [1.07, 0.99, 50.17], [0.88, 7.28, 49.89], [4.91, 1.17, 50.05], [6.27, 0.2, 49.74], [3.11, 5.38, 48.63], [6.61, 0.5, 48.2], [0.92, 0.67, 47.09], [2.46, 0.16, 47.07], [2.4, 3.78, 46.68], [6.42, 0.98, 46.69], [-0.71, 6.86, 46.58], [4.89, 0.77, 46.22], [-1.28, 8.3, 46.11], [3.14, 6.22, 46.11], [7.43, 0.16, 45.74], [3.67, 7.68, 45.69], [-1.83, 8.24, 44.59], [4.23, 7.61, 44.18], [-1.49, 7.8, 43.08], [0.05, 7.29, 43.02], [4.95, 2.31, 42.66], [4.01, 8.11, 42.66], [1.85, 5.39, 42.55], [2.48, 7.89, 42.19], [1.27, 6.82, 42.08], [3.21, 0.45, 42.09], [2.54, 2.98, 41.72], [3.75, 1.91, 41.67], [0.73, 6.77, 40.57], [4.31, 1.83, 40.16], [1.07, 6.32, 39.06], [2.6, 5.82, 39.0], [7.51, 0.83, 38.64], [4.08, 2.33, 38.64], [-3.04, 8.21, 38.53], [2.55, 2.12, 38.17], [1.34, 1.05, 38.06], [0.8, 7.57, 38.07], [5.1, 1.52, 37.7], [6.3, 0.43, 37.63], [0.89, 0.96, 36.55], [6.73, 0.38, 36.08], [0.75, 0.39, 35.04], [-2.74, 8.42, 34.57], [1.89, 3.66, 35.06], [6.39, 0.6, 34.51], [-0.93, 6.55, 34.1], [4.82, 0.4, 34.18], [-1.4, 8.05, 33.77], [2.95, 5.96, 34.11], [2.45, 8.4, 33.6], [3.75, 7.37, 33.78], [2.03, 3.02, 32.54], [7.82, 2.64, 52.51], [8.31, 1.96, 51.23], [-0.06, 1.31, 51.21], [0.01, 4.96, 50.68], [-3.56, 6.59, 50.32], [4.28, 3.8, 50.41], [4.83, 6.31, 50.4], [3.55, 5.29, 50.17], [-1.6, 2.98, 49.89], [-2.54, 5.47, 50.05], [-1.18, 4.5, 49.74], [0.63, 1.08, 48.63], [-0.83, 4.8, 48.2], [3.41, 4.97, 47.09], [4.94, 4.46, 47.07], [4.88, 8.08, 46.68], [-1.03, 5.28, 46.69], [6.74, 2.56, 46.58], [-2.56, 5.07, 46.22], [6.16, 4.0, 46.11], [0.66, 1.92, 46.11], [-0.02, 4.46, 45.74], [1.19, 3.38, 45.69], [5.62, 3.94, 44.59], [1.75, 3.31, 44.18], [5.96, 3.5, 43.08], [7.49, 2.99, 43.02], [-2.49, 6.61, 42.66], [1.52, 3.81, 42.66], [9.3, 1.09, 42.55], [-0.01, 3.59, 42.19], [-1.21, 2.52, 42.08], [5.69, 4.75, 42.09], [5.02, 7.28, 41.72], [6.23, 6.21, 41.67], [8.17, 2.47, 40.57], [-3.14, 6.13, 40.16], [8.51, 2.02, 39.06], [0.12, 1.52, 39.0], [0.06, 5.13, 38.64], [-3.37, 6.63, 38.64], [4.4, 3.91, 38.53], [5.03, 6.42, 38.17], [3.83, 5.35, 38.06], [-1.68, 3.27, 38.07], [-2.37, 5.8, 37.71], [-1.15, 4.74, 37.64], [3.3, 5.23, 36.56], [-0.72, 4.75, 36.08], [3.11, 4.7, 35.06], [4.56, 3.94, 34.68], [4.54, 7.88, 35.14], [-1.12, 5.01, 34.54], [6.61, 2.22, 34.23], [-2.77, 4.78, 34.4], [6.05, 3.67, 34.33], [0.35, 1.65, 34.15], [-0.28, 4.05, 33.6], [1.05, 3.07, 33.73], [4.81, 7.28, 32.65]], "largest_force_eV_per_A": 0.017}, "notes_on_the_results": {"warnings": ["The slab of SiO₂ carries a field, by which its levels are put 0.58 eV higher at the interface than in its middle. The values are less sure for that.", "Alone, the slab of SiO₂ has states deep in its gap, as a face that isn't fully reconstructed does. Its bare levels, the dipole and the work may therefore be far from a real surface's, and so may the line-up where the crystals hardly bond.", "The joined cell has next to no gap in r²SCAN, so the offsets depend on how the states there are filled."]}, "run_times": ["structure search with the learned potential PET-MAD and D3 (228 atoms): 770 s on 16 vCPUs (AMD EPYC).", "r²SCAN+rVV10 potentials and edges of a bulk crystal in our DFT code, 2 runs (6 to 12 atoms): 4 to 5 s each on 16 vCPUs (AMD EPYC).", "HSE06 band edges of a bulk crystal in our DFT code, 2 runs (6 to 12 atoms): 8 to 9 s each on 16 vCPUs (AMD EPYC).", "r²SCAN+rVV10 relaxation of a slab in our DFT code, 4 runs (108 to 228 atoms): 113 to 3,962 s each on 16 vCPUs (AMD EPYC).", "r²SCAN+rVV10 single point of a slab in our DFT code (228 atoms): 481 s on 60 vCPUs (AMD EPYC).", "r²SCAN+rVV10 single point of a slab in our DFT code, 2 runs (108 to 120 atoms): 112 s each on 16 vCPUs (AMD EPYC)."]}